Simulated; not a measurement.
{"formula": "Ti2Mo2Rh", "space_group": "I4/mmm", "property": "plasma frequency and Fermi velocity", "method": {"name": "r²SCAN", "program": "The DFT code and BoltzTraP2 26.3.1", "known_error": "In our tests on 28 metals, its plasma frequencies missed the measured ones by 13% in the median and were mostly too high, most of all in the magnets Fe and FeSn, at 1.7 and 2.6 times the measured."}, "notes": ["BoltzTraP2 interpolated the bands from 641 irreducible k-points. The sums over the Fermi surface are at 300 K, without spin–orbit coupling. The plasma frequency is Drude's, unscreened. All electrons are taken to have one mean free path λ, which isn't calculated. Correlations that make electrons heavier are left out."], "structure": {"cell": {"a": 3.115, "c": 15.735}, "sites": [["Ti", "4e", 0, 0, 0.4009], ["Mo", "4e", 0, 0, 0.2021], ["Rh", "2a", 0, 0, 0]], "relaxed_in": "r²SCAN", "starting_structure": "a guess, made by putting other elements into another crystal's structure, and relaxing or resizing it with learned potentials"}, "values": {"plasma_frequency_eV": 3.82, "rms_fermi_velocity_1e5_m_per_s": 4.67, "resistivity_times_mean_free_path_1e-16_ohm_m2": 17.9, "lowest_plasma_frequency_eV": 2.33, "highest_plasma_frequency_eV": 4.38, "resistivity_times_mean_free_path_along_best_axis_1e-16_ohm_m2": 13.4, "resistivity_times_mean_free_path_along_worst_axis_1e-16_ohm_m2": 54.0}, "ground_state": {"method": "r²SCAN", "program": "dft", "energy_above_hull_meV_per_atom": 0, "magnetic_order": "none"}, "notes_on_the_results": {"notes": ["The plasma frequency is 4.38 eV in the ab plane and 2.33 along c, with a root mean square of 3.82. On their own k-mesh, these sums have 0.39 states per eV and atom at the Fermi level.", "The resistivity times λ is 13.4 × 10⁻¹⁶ Ω m² in the ab plane and 54.0 along c, with a harmonic mean of 17.9."]}, "run_times": {"this_property": ["r²SCAN single point with band energies, 4 runs (5 atoms, 675 k-points): from 11 s (bands at 108 k-points) to 22 s (bands at 320 k-points) on 4 vCPUs (AMD EPYC), summing to 61 s.", "r²SCAN single point with band energies (5 atoms, 675 k-points, bands at 641 k-points): 7 s on 16 vCPUs (AMD EPYC).", "BoltzTraP2, band interpolation and Boltzmann transport, 3 runs (5 atoms, 5 bands): from 5 s (641 irreducible k-points) to 6 s (244 irreducible k-points) on 4 vCPUs (AMD EPYC), summing to 17 s.", "Together these used 7.1 vCPU-minutes."]}}